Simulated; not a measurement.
{"capacitor": "A film of polar (Pca2₁) Hf₀.₅Zr₀.₅O₂ (111), 6 cation planes thick, at the polar bulk's lattice, between Rh(111) electrodes, polarised upwards, with one O vacancy just above cation plane 1 (by its place in the cubic fluorite), on a site that is fourfold in the bulk", "model": "It's a periodic stack at 0 K, which starts as one domain with abrupt, coherent interfaces, though the search may move their outermost anions. One slab of the electrode joins the film's top to the next image's bottom, which shorts the capacitor. The cell's area is 45.3 Å², each plane has 4 of the film's cations, and the electrodes are strained onto it. The alloy is one ordered arrangement, with the same composition in every layer, so its gap can differ from a random alloy's. Unless a change is named, the film starts stoichiometric, with each face ending in a whole plane of O, one for each outermost cation. Its polar axis is at about 55° to its normal. Polarisation is counted from the cubic fluorite's, with every O kept between its two planes of cations.", "method": "Plane-wave PAW DFT in VASP 6.6.1 at 520 eV, with 4 irreducible k-points, Gaussian smearing of 0.15 eV and no spin. For each face the learned potential PET-MAD proposed structures, from a basin-hopping search of the registry and the outermost atoms' places, at one orientation of the electrode. Where it found several low ones, they were ranked by three DFT steps each, in a film of 4 cation planes whose middle was held as in the bulk. The whole stack's atoms and its third cell vector were then relaxed in r²SCAN+rVV10, with PET-MAD proposing the steps. Every other method is a single point on that structure. In that relaxed stack PET-MAD tried 2 anions to take. After three DFT steps its best starts had 0.00 eV and 0.05 eV (from the unrelaxed site) over the one that was relaxed in r²SCAN+rVV10, as a neutral cell. The defect repeats every 45 Å² (2.2×10¹⁴ cm⁻²), with its nearest image 7.1 Å away. A defect can trade electrons with the electrodes, and a charged one is then a sheet of charge, which can cost more than a dilute one would. The O goes to O₂ at 0 K, with no zero-point energy or correction of the molecule's binding. Where atoms took each other's sites, the defect is given where it ended. The emptied site is carried with the cation planes beside it. The bands' shifts are those of the electrostatic potential at the cations. A barrier is the distance from the Fermi level to the film's band edge, extrapolated to its outermost cations along the straight line of the electrostatic potential at its middle's atoms, whose slope is the field. In a polar (001) fluorite that line is fitted with a tail from each face, which falls to 31% a plane, so its field is the one that the middle would have without the faces' distortions. r²SCAN+rVV10's edges are those of a crystal that repeats the film's middle, on a Γ-centred mesh and without spin–orbit coupling. A layer's offset is null where it lacks a fifth or more of the bulk's anions.", "known_errors": "These energies have no measured values to be checked against. Faces of nearly the same energy can have very different barriers, and the search can miss a lower one. Between HfO₂, Hf₀.₅Zr₀.₅O₂ and ZrO₂ on one electrode, beyond the usual shift between those films, 30% of the barriers differed by over 0.25 eV (14% of their mean), and the worst by 2.5 eV, which can reverse the change on switching. So such a difference may come from the face that was found, and not from the film or electrode.", "numerical_checks": "The relaxation took 5 DFT points, and left a largest force of 0.011 eV/Å. A single point with spin ended with no moment over 0.05 µB.", "doubts": ["Some of these results are doubtful; see the notes after them."], "the_film's_bulk": {"lattice": "stress-free", "atoms_in_its_cell": 12, "that_cell's_r²SCAN+rVV10_edges_A": [5.245, 5.035, 5.057], "angles_deg": [90.0, 90.0, 90.0], "gaps_eV": {"r²SCAN+rVV10": 4.59, "PBEsol": 4.03, "LDA": 3.97, "RPBE": 4.14, "TASK": 5.33, "HSE06": 5.75}, "the_polar_phase's_r²SCAN+rVV10_polarisation_across_the_film_uC_per_cm2": 31.9, "its_PBEsol_optical_permittivity": 5.31}, "the_electrodes": {"crystal": "fcc Rh", "face": "Rh(111)", "r²SCAN+rVV10_bulk_a_b_c_A": [3.795, 3.795, 3.795], "principal_strains_to_fit_the_film_percent": [3.2, 0.5], "atomic_planes": 5, "atoms_in_its_first_plane": {"Rh": 7}}, "energy_to_make_it_eV": {"r²SCAN+rVV10": 4.31, "PBEsol": 3.84, "LDA": 4.24, "RPBE": 3.46, "the_methods_agree_in_sign": "yes", "PBEsol_on_a_finer_k-mesh": 3.8}, "without_the_defect": {"outcome": "It stays polar, with 105% of the bulk's polarisation across its middle.", "r²SCAN+rVV10_barriers_at_the_bottom_and_top_eV": {"for_electrons": [2.06, 2.16], "for_holes": [2.53, 2.43]}, "r²SCAN+rVV10_upward_field_MV_per_cm": 0.7}, "r²SCAN+rVV10_surroundings": {"the_emptied_site": {"height_above_the_bottom_cation_plane_A": 1.05, "its_nearest_atoms_before_A": "Zr 2.10; Zr 2.11; Hf 2.24; Hf 2.28; O 2.48; O 2.55; O 2.57; O 2.58", "and_after_A": "O 1.87; O 2.07; Zr 2.24; Hf 2.33; O 2.34; Hf 2.36; O 2.47; O 2.59"}, "electrons_that_the_electrode's_own_atoms_gain_at_the_bottom_and_top_by_Bader": [0.84, 0.04], "cation_planes_from_the_bottom": {"height_A": [0.0, 3.1, 6.04, 8.99, 11.94, 14.87], "cations'_offset_above_their_layer's_anions_A": [-0.16, 0.19, 0.18, 0.19, 0.18, 0.24], "that_offset_in_the_bulk_A": [0.17, 0.17, 0.17, 0.17, 0.17, 0.17], "states_at_the_Fermi_level_per_eV_and_cation": [0.061, 0.0034, 0.00019, 0.00022, 0.0041, 0.078], "cations'_mean_Bader_charge_e": [2.52, 2.66, 2.67, 2.67, 2.67, 2.53], "that_offset_without_the_defect_A": [0.14, 0.18, 0.18, 0.18, 0.17, 0.23], "the_defect's_shift_of_the_bands_against_the_Fermi_level_eV": [0.15, -0.29, -0.21, -0.12, -0.06, -0.01]}}, "r²SCAN+rVV10_structure": {"formula": "O47Hf12Zr12Rh35", "cell_A": [[-3.486, 6.227, 0.0], [-7.27, 0.0, 0.0], [1.71, -2.492, 28.901]], "only_these_atoms_are_printed": "those within 4.5 Å of the defect", "the_emptied_site_x_y_z_A": [-8.85, 5.45, 1.05], "atoms_x_y_z_A": "Rh -6.39 0.26 -2.75; Rh -3.84 1.15 -2.71; Rh -7.90 4.67 -2.61; Rh -3.22 3.79 -2.56; O -1.32 1.44 -0.61; O -7.98 4.86 -0.49; O -3.18 4.24 -0.40; O -5.36 5.20 -0.32; Zr -3.41 0.32 -0.27; Hf -7.19 0.03 -0.16; O -5.43 1.03 0.04; Zr -5.03 3.15 0.14; Hf -8.77 3.22 0.28; O -3.29 2.11 0.79; O -6.88 2.95 1.08; O -0.35 0.30 1.82; O -4.59 3.73 2.19; O -3.23 0.05 2.27; O -9.03 3.51 2.34; Hf -3.39 2.12 2.92; Zr -7.09 2.18 3.00; O -5.32 1.21 3.00; Hf -5.02 5.43 3.20; Zr -8.49 5.40 3.27; O -6.82 4.17 3.69; O -3.09 5.18 4.07; O -7.96 5.89 5.16"}, "notes_on_the_results": {"doubts": ["The polar offset reversed at cation plane 1, so the energy includes that change in the film itself.", "At one face or both, the electrode's atoms moved by a median of up to 0.3 Å against the film, so the energy includes its sliding or rearranging."]}, "run_times": ["r²SCAN+rVV10 relaxation of the film's bulk crystal in VASP (12 atoms): 830 s on 32 vCPUs (AMD EPYC).", "r²SCAN+rVV10, PBEsol, LDA, RPBE, TASK band edges of the film's bulk crystal in VASP (12 atoms): 117 s on 32 vCPUs (AMD EPYC).", "HSE06 band edges of the film's bulk crystal in VASP (12 atoms): 3,415 s on 32 vCPUs (AMD EPYC).", "r²SCAN+rVV10 Berry phases and PBEsol optical permittivity of the film's bulk crystal in VASP (12 atoms): 938 s on 32 vCPUs (AMD EPYC).", "r²SCAN+rVV10 relaxation of an electrode's bulk crystal in VASP (4 atoms): 387 s on 16 vCPUs (AMD EPYC).", "r²SCAN+rVV10 relaxation and single points of a molecule in VASP (2 atoms): 313 s on 16 vCPUs (AMD EPYC).", "search for an interface's structure with the learned potential PET-MAD, 2 runs (71 atoms): 302 to 363 s each on 32 vCPUs (AMD EPYC).", "first relaxation of a capacitor with the learned potential PET-MAD, 7 runs (83 to 107 atoms): 12 to 28 s each on 8 vCPUs (AMD EPYC, Intel Xeon).", "r²SCAN+rVV10 relaxation of a capacitor in VASP, with steps from PET-MAD, 10 runs (83 to 107 atoms): 942 to 2,857 s each on 32 vCPUs (AMD EPYC, Intel Xeon).", "search for a defect's site with the learned potential PET-MAD (107 atoms): 131 s on 32 vCPUs (AMD EPYC).", "r²SCAN+rVV10 single point of a capacitor in VASP, with Bader charges by critic2, 2 runs (106 to 107 atoms): 720 to 894 s each on 32 vCPUs (Intel Xeon).", "PBEsol, LDA, RPBE single points of a capacitor in VASP, 2 runs (106 to 107 atoms): 952 to 1,217 s each on 32 vCPUs (AMD EPYC).", "PBEsol single point of a capacitor in VASP, 2 runs (106 to 107 atoms): 571 to 866 s each on 32 vCPUs (AMD EPYC, Intel Xeon).", "r²SCAN+rVV10 single point of a capacitor with spin in VASP, 2 runs (106 to 107 atoms): 1,941 to 2,887 s each on 32 vCPUs (AMD EPYC, Intel Xeon).", "TASK single point of a capacitor in VASP (107 atoms): 729 s on 32 vCPUs (Intel Xeon).", "r²SCAN+rVV10 band edges and Berry phase of a crystal that repeats the film's middle in VASP (12 atoms): 97 s on 32 vCPUs (AMD EPYC)."]}